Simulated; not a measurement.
{"formula": "Ba2SrGe12O27", "space_group": "C2", "property": "orbital make-up of the electronic states", "method": {"name": "r²SCAN, with Löwdin's projections of the states", "program": "our DFT code", "known_error": "In our tests on 61 crystals, our DFT code and VASP agreed within 0.05 eV on a centre and 1 point on a share nine times in ten, but another choice of orbitals often changes a share by 10 to 60% of itself, and typically moves a centre by 0.1 eV, or by 0.3 for an early metal's d and 0.7 for a metal's p."}, "notes": ["Our DFT code projects the states on free atoms' orbitals, made orthogonal by Löwdin's method, and our own script averages over energy, so counts and shares are approximate.", "A shell's centre is the mean energy of the middle 80% of its filled states, over all its element's atoms, and its marks are the means around their 10% and 90% points. Its count includes its share of the bonds, so a formally empty shell has one too.", "What a shell has below the lowest energy that is counted, as in the 2s bands of N, O and F, is left out, so its count can be short.", "Energies are from the valence-band top, and states are counted down to −12 eV, or −17 for Ba 5p and Ge 4s. A shell may have gaps between its marks, so its centre is a mean and needn't be a level. Weight in a distant band can pull a mark far out, and the centre too.", "The shares of the highest filled and the lowest empty state are means over any states that are degenerate with them. Those within 0.3 eV can differ, since a flatter band nearby can outweigh that state.", "The empty d shells of Ba and Sr are projected on for the shares, and not for the counts.", "The d shells of Ba and Sr are wide enough to take in part of the neighbours' states, so their weight in the filled states can be too high.", "These states are calculated without spin–orbit coupling, which would split Ba 5p.", "The remaining notes are on the crystal's structure and ground state.", "The gap in r²SCAN is typically 20 to 30% too narrow, by our tests."], "caution": "Some of these results are doubtful; see the notes after them.", "values": {"filled_shells": {"Ba 5p": {"electrons_per_atom": 5.9, "centre_eV": -9.93, "lower_mark_eV": -10.1, "upper_mark_eV": -9.1}, "Ge 4s": {"electrons_per_atom": 0.6, "centre_eV": -7.16, "lower_mark_eV": -8.6, "upper_mark_eV": -4.5}, "Ge 4p": {"electrons_per_atom": 1.0, "centre_eV": -3.99, "lower_mark_eV": -6.1, "upper_mark_eV": -2.1}, "O 2p": {"electrons_per_atom": 5.0, "centre_eV": -2.18, "lower_mark_eV": -5.9, "upper_mark_eV": -0.3}}, "shares_within_0.3_eV_of_the_valence_band_top_percent": {"O 2p": 97, "Ge 4p": 1, "the rest": 1}, "shares_within_0.3_eV_of_the_conduction_band_bottom_percent": {"Ge 4s": 32, "O 2p": 15, "Ge 4p": 1, "the rest": 51}, "shares_of_the_highest_filled_state_percent": {"O 2p": 98, "the rest": 1}, "shares_of_the_lowest_empty_state_percent": {"Ge 4s": 32, "O 2p": 12, "the rest": 55}}, "structure": {"cell": {"a": 20.029, "b": 11.56, "c": 4.76, "beta": 90.48}, "sites": [["Ba", "4c", 0.1659, 0.0004, 0.0027], ["Sr", "2a", 0, 0.4938, 0], ["Ge", "2a", 0, 0.1676, 0], ["Ge", "2b", 0, 0.986, 0.5], ["Ge", "4c", 0.074, 0.7499, 0.4021], ["Ge", "4c", 0.0887, 0.2578, 0.5], ["Ge", "4c", 0.1653, 0.6641, 0.8969], ["Ge", "4c", 0.1682, 0.4842, 0.405], ["Ge", "4c", 0.2445, 0.259, 0.5908], ["O", "2b", 0, 0.6782, 0.5], ["O", "4c", 0.0314, 0.2904, 0.7659], ["O", "4c", 0.0446, 0.0599, 0.763], ["O", "4c", 0.0544, 0.8947, 0.3034], ["O", "4c", 0.0759, 0.1541, 0.2363], ["O", "4c", 0.0885, 0.6576, 0.1189], ["O", "4c", 0.1048, 0.3854, 0.2992], ["O", "4c", 0.1241, 0.5515, 0.6735], ["O", "4c", 0.1307, 0.7824, 0.6711], ["O", "4c", 0.1624, 0.2186, 0.6914], ["O", "4c", 0.2006, 0.78, 0.1278], ["O", "4c", 0.2061, 0.5538, 0.1249], ["O", "4c", 0.2414, 0.4069, 0.4985], ["O", "4c", 0.2429, 0.6584, 0.6763]], "relaxed_in": "r²SCAN", "starting_structure": "a guess, made by putting other elements into another crystal's structure, and relaxing or resizing it with learned potentials"}, "ground_state": {"method": "r²SCAN", "program": "our DFT code", "energy_above_hull_meV_per_atom": 1, "magnetic_order": "none"}, "notes_on_the_results": {"notes": ["The highest energy at which Ba 5p holds most of the states is −9.80 eV, and the next band begins 0.85 eV above that.", "The rest of the states lies in shells that aren't named, such as most elements' outer s, or in no orbital, as between the atoms. At the conduction-band bottom it is so large that the named shells are a poor description. Most metals' empty p shells aren't projected on, so their neighbours' counts and shares take in part of that weight."]}, "run_times": {"this_property": ["Our DFT code, r²SCAN single point with density of states, 2 runs (42 atoms, 54 k-points, 432-point k-mesh for the density of states): 5.2 to 6.3 min each on 16 vCPUs (AMD EPYC).", "Of these, the runs added for the analysis of the shells (methods run: r²SCAN) used 1.7 vCPU-hours.", "Of these, the runs added for the analysis of the band edges (methods run: r²SCAN) used 84 vCPU-minutes.", "A calculation may also rest on runs that weren't added for it."]}}